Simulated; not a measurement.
{"material": "F-43m AlSb(110) on Fd-3m Si(110)", "family": "junctions of semiconductors and insulators", "design": {"substrate": "Si", "film": "AlSb", "fit": 1}, "method": "One abrupt interface between two stoichiometric slabs in vacuum, at 0 K, with the film strained to the substrate. Indices are on the axes of each space group's standard setting. Each crystal was relaxed beforehand in r²SCAN+rVV10 in VASP. The learned potential PET-MAD ranked its faces and endings, and with D3 chose the arrangement, and but for magnetic metals and some other magnets set the film's thinning and inner displacements and each slab's far face, which DFT holds as they are. r²SCAN+rVV10 in our DFT code (PAW, 480 eV, dipole correction) relaxed up to 6 Å on each side of the interface, and the same atoms of each slab alone, for up to three pairs of endings. The values are those of the pair with the highest work of separation less the cost of its two cuts, which is the potential's less what the bare slabs gain in DFT. Band edges are those of the unstrained bulk crystals in HSE06, plus any spin–orbit shift from r²SCAN in VASP, lined up by the atoms' potentials in each slab's middle, and followed to the interface along any field there.", "check_against_measurements": {"summary": "The valence offsets were compared with published measurements on 103 pairs, whatever face was measured, and the conduction offsets on 40, many of them derived from measured gaps. They were 0.91 and 0.93 eV off (root mean square). Half of the valence offsets were within 0.38 eV, but 19 missed by over 1 eV, and the worst by 3.9 eV. Sorted afterwards, those with a face that is said to be made neutral by a partly filled plane, or with a warning of a field, did no better than predicting no change, and those with a gap of over 6 eV were about 1.2 eV off. The work and the dipole are unchecked. About a fifth of the library was added after this comparison: most of its magnets, ordered alloys and semimetals, every crystal of over 24 atoms, and those with Pr, Nd or a noble gas.", "properties": {"valence offset": {"bar": "missed, with a mean error in a change of 0.92 eV, against a bar of 0.35 and 1.76 for predicting no change", "least_change_taken_as_resolved": "0.95 eV"}, "conduction offset": {"bar": "missed, with a mean error in a change of 0.70 eV, against a bar of 0.35 and 1.42 for predicting no change", "least_change_taken_as_resolved": "0.95 eV"}}}, "known_limit": "Our DFT code often warns that a k-mesh, which is shifted off Γ, lacks the crystal's symmetry. For 107 bulk crystals with that warning, the HSE06 gaps were within 0.1 eV of VASP's. Its effect on the slabs is untested.", "warnings": ["Nothing tests how far the two crystals would react in time, or whether this interface could be grown. Other faces, endings or oxygen contents can give very different values."], "caution": "Some of these results are doubtful; see the notes after them.", "substrate": {"formula": "Si", "space_group": "Fd-3m", "lattice_lengths_A": [5.431, 5.431, 5.431], "face": "(110)", "cells_in_the_ending": 1, "outer_planes_before_relaxing": "Si₂, Si₂ at 1.9 Å", "hse06_gap_eV": 1.12, "r2scan_rvv10_gap_without_spin_orbit_coupling_eV": 0.72, "spin_orbit_coupling_included": false, "bare_ionisation_energy_eV": 5.53, "bare_electron_affinity_eV": 4.41}, "film": {"formula": "AlSb", "space_group": "F-43m", "lattice_lengths_A": [6.165, 6.165, 6.165], "face": "(110)", "cells_in_the_ending": 1, "outer_planes_before_relaxing": "AlSb, AlSb at 2.2 Å", "on_the_relaxed_bare_face": "each element's outermost atom lies at a depth of 0.0 Å for Sb and 0.8 Å for Al", "note": "The lattice lengths are the unstrained crystal's, and the bare levels the strained film's.", "hse06_gap_eV": 1.55, "r2scan_rvv10_gap_without_spin_orbit_coupling_eV": 1.45, "spin_orbit_coupling_included": true, "bare_ionisation_energy_eV": 5.14, "bare_electron_affinity_eV": 3.58}, "fit": "3 cells of AlSb(110) on 4 of Si(110), with [1-1-2] along [1-10], in 83.4 Å² and 170 atoms; the film is strained by +1.7% and +1.7% in the plane and −1.0% along its normal", "values": {"valence_offset_eV": -0.27, "conduction_offset_eV": 0.17, "work_of_separation_J_per_m2": 1.68, "shortest_distance_across_A": 2.4, "interface_dipole_eV": -0.66, "alignment": "straddling (type I), with the lower conduction edge in Si and the higher valence edge in Si"}, "standard_errors": {}, "definitions": {"valence_offset_eV": "The film's valence edge less the substrate's.", "conduction_offset_eV": "The film's conduction edge less the substrate's.", "work_of_separation_J_per_m2": "The energy to part the interface into two relaxed slabs, with the film still strained.", "shortest_distance_across_A": "The shortest distance between an atom of the substrate and one of the film.", "interface_dipole_eV": "How far joining raises the film's levels against the substrate's, from where a common vacuum level puts them."}, "search": ["the learned potential PET-MAD, with D3's dispersion, relaxed 32 placings, and has a work of separation of 1.66 J/m² for this one", "Si ends, before relaxing and in one cell of its face, in Si₂, Si₂ at 1.9 Å", "AlSb ends, before relaxing and in one cell of its face, in AlSb, AlSb at 2.2 Å", "the far face of Si, away from the interface, is capped with hydrogen, which the count of atoms includes"], "other_endings": [], "bonding": "shortest distance across 2.40 Å (Al–Si, the film's atom first); contacts within 1.17 times their covalent radii and 0.7 Å of both atoms' shortest: Al–Si 4.8 per nm² at 2.40–2.57 Å, Sb–Si 4.8 per nm² at 2.56–2.77 Å", "structure": {"cell_A": [[7.681, 0.0, 0.0], [0.0, 10.862, 0.0], [0.0, 0.0, 60.48]], "symbols": "Si Si Si Si Si Si Si Si Si Si Si Si Si Si Si Si Si Si Si Si Si Si Si Si H H Si Si Si Si Si Si Si Si Si Si Si Si Si Si Si Si Si Si Si Si Si Si Si Si H H Si Si Si Si Si Si Si Si Si Si Si Si Si Si Si Si Si Si Si Si Si Si Si Si H H Si Si Si Si Si Si Si Si Si Si Si Si Si Si Si Si Si Si Si Si Si Si Si Si H H Al Sb Al Sb Al Sb Al Sb Al Sb Al Sb Al Sb Al Sb Al Sb Al Sb Al Sb Al Sb Al Sb Al Sb Al Sb Al Sb Al Sb Al Sb Al Sb Al Sb Al Sb Al Sb Al Sb Al Sb Al Sb Al Sb Al Sb Al Sb Al Sb Al Sb Al Sb Al Sb Al Sb", "substrate_atoms": 104, "positions_from_the_learned_potential_A": [[0.01, 1.35, 8.38], [1.93, 0.02, 8.38], [1.93, 4.08, 10.28], [0.01, 2.72, 10.28], [0.0, 1.36, 12.2], [1.92, 0.0, 12.2], [1.92, 4.07, 14.11], [0.0, 2.72, 14.11], [0.0, 1.36, 16.03], [1.92, 0.0, 16.03], [1.92, 4.07, 17.95], [0.0, 2.72, 17.95], [0.0, 1.36, 19.87], [1.92, 0.0, 19.87], [1.92, 4.07, 21.79], [0.0, 2.72, 21.79], [0.0, 1.36, 23.71], [1.92, 0.0, 23.71], [1.94, 4.13, 25.67], [0.01, 2.79, 25.58], [7.66, 1.28, 27.33], [1.94, 0.04, 27.34], [1.69, 3.76, 29.47], [7.4, 2.44, 29.3], [0.01, 2.22, 7.17], [1.93, 10.01, 7.17], [0.01, 6.79, 8.38], [1.93, 5.45, 8.38], [1.93, 9.51, 10.28], [0.01, 8.15, 10.28], [0.0, 6.79, 12.2], [1.92, 5.44, 12.2], [1.92, 9.5, 14.11], [0.0, 8.15, 14.11], [0.0, 6.79, 16.03], [1.92, 5.43, 16.03], [1.92, 9.5, 17.95], [0.0, 8.15, 17.95], [0.0, 6.79, 19.87], [1.92, 5.43, 19.87], [1.92, 9.5, 21.79], [0.0, 8.15, 21.79], [0.0, 6.79, 23.71], [1.92, 5.43, 23.71], [1.91, 9.43, 25.57], [7.66, 8.09, 25.67], [0.03, 6.83, 27.69], [1.89, 5.39, 27.7], [2.13, 9.83, 29.36], [0.27, 8.35, 29.54], [0.01, 7.65, 7.17], [1.93, 4.58, 7.17], [3.85, 1.35, 8.38], [5.77, 0.02, 8.38], [5.77, 4.08, 10.28], [3.85, 2.72, 10.28], [3.84, 1.36, 12.2], [5.76, 0.0, 12.2], [5.76, 4.07, 14.11], [3.84, 2.72, 14.11], [3.84, 1.36, 16.03], [5.76, 0.0, 16.03], [5.76, 4.07, 17.95], [3.84, 2.72, 17.95], [3.84, 1.36, 19.87], [5.76, 0.0, 19.87], [5.76, 4.07, 21.79], [3.84, 2.72, 21.79], [3.84, 1.36, 23.71], [5.76, 0.0, 23.71], [5.78, 4.15, 25.67], [3.87, 2.78, 25.6], [3.82, 1.37, 27.44], [5.75, 0.0, 27.41], [5.53, 3.85, 29.42], [3.63, 2.43, 29.52], [3.85, 2.22, 7.17], [5.77, 10.01, 7.17], [3.85, 6.79, 8.38], [5.77, 5.45, 8.38], [5.77, 9.51, 10.28], [3.85, 8.15, 10.28], [3.84, 6.79, 12.2], [5.76, 5.44, 12.2], [5.76, 9.5, 14.11], [3.84, 8.15, 14.11], [3.84, 6.79, 16.03], [5.76, 5.43, 16.03], [5.76, 9.5, 17.95], [3.84, 8.15, 17.95], [3.84, 6.79, 19.87], [5.76, 5.43, 19.87], [5.76, 9.5, 21.79], [3.84, 8.15, 21.79], [3.84, 6.79, 23.71], [5.76, 5.43, 23.71], [5.73, 9.43, 25.59], [3.81, 8.07, 25.68], [3.84, 6.77, 27.7], [5.76, 5.44, 27.68], [6.01, 9.67, 29.39], [4.0, 8.41, 29.43], [3.85, 7.65, 7.17], [5.77, 4.58, 7.17], [6.61, 3.42, 52.54], [1.23, 4.51, 53.31], [2.37, 3.71, 51.03], [2.35, 1.01, 50.92], [6.25, 3.69, 48.78], [1.12, 4.6, 48.8], [2.4, 3.7, 46.63], [2.38, 0.99, 46.63], [6.24, 3.7, 44.47], [1.1, 4.61, 44.47], [2.4, 3.7, 42.32], [2.38, 0.99, 42.32], [6.24, 3.7, 40.16], [1.1, 4.61, 40.16], [2.4, 3.7, 38.0], [2.38, 0.99, 38.0], [6.27, 3.64, 35.92], [1.08, 4.64, 35.89], [2.4, 3.68, 33.79], [2.39, 1.03, 33.59], [6.26, 3.83, 31.7], [1.09, 4.76, 31.77], [1.49, 7.04, 52.54], [3.79, 8.13, 53.31], [4.93, 7.33, 51.03], [4.91, 4.63, 50.92], [1.13, 7.31, 48.78], [3.68, 8.22, 48.8], [4.96, 7.32, 46.63], [4.94, 4.61, 46.63], [1.12, 7.32, 44.47], [3.66, 8.23, 44.47], [4.96, 7.32, 42.32], [4.94, 4.61, 42.32], [1.12, 7.32, 40.16], [3.66, 8.23, 40.16], [4.96, 7.32, 38.0], [4.94, 4.61, 38.0], [1.13, 7.33, 35.89], [3.64, 8.26, 35.88], [4.98, 7.26, 33.81], [4.91, 4.58, 33.83], [1.07, 7.43, 31.67], [3.55, 8.39, 31.93], [4.05, 10.66, 52.54], [6.35, 0.89, 53.31], [7.49, 0.09, 51.03], [7.47, 8.25, 50.92], [3.69, 0.07, 48.78], [6.24, 0.98, 48.8], [7.52, 0.08, 46.63], [7.5, 8.23, 46.63], [3.68, 0.08, 44.47], [6.22, 0.99, 44.47], [7.52, 0.08, 42.32], [7.5, 8.23, 42.32], [3.68, 0.08, 40.16], [6.22, 0.99, 40.16], [7.52, 0.08, 38.0], [7.5, 8.23, 38.0], [3.67, 0.1, 35.79], [6.24, 0.97, 35.76], [7.56, 0.06, 33.58], [7.44, 8.25, 33.8], [3.35, 0.41, 31.13], [6.33, 0.81, 31.26]], "relaxed_positions_A": [[0.01, 1.35, 8.38], [1.93, 0.02, 8.38], [1.93, 4.08, 10.28], [0.01, 2.72, 10.28], [0.0, 1.36, 12.2], [1.92, 0.0, 12.2], [1.92, 4.07, 14.11], [0.0, 2.72, 14.11], [0.0, 1.36, 16.03], [1.92, 0.0, 16.03], [1.92, 4.07, 17.95], [0.0, 2.72, 17.95], [0.0, 1.36, 19.87], [1.92, 0.0, 19.87], [1.92, 4.07, 21.79], [0.0, 2.72, 21.79], [0.0, 1.36, 23.71], [1.92, 0.0, 23.71], [1.95, 4.11, 25.67], [0.01, 2.78, 25.59], [7.65, 1.3, 27.38], [1.94, 0.05, 27.38], [1.67, 3.77, 29.47], [7.37, 2.43, 29.39], [0.01, 2.22, 7.17], [1.93, 10.01, 7.17], [0.01, 6.79, 8.38], [1.93, 5.45, 8.38], [1.93, 9.51, 10.28], [0.01, 8.15, 10.28], [0.0, 6.79, 12.2], [1.92, 5.44, 12.2], [1.92, 9.5, 14.11], [0.0, 8.15, 14.11], [0.0, 6.79, 16.03], [1.92, 5.43, 16.03], [1.92, 9.5, 17.95], [0.0, 8.15, 17.95], [0.0, 6.79, 19.87], [1.92, 5.43, 19.87], [1.92, 9.5, 21.79], [0.0, 8.15, 21.79], [0.0, 6.79, 23.71], [1.92, 5.43, 23.71], [1.9, 9.45, 25.59], [7.66, 8.1, 25.67], [0.04, 6.83, 27.68], [1.88, 5.37, 27.68], [2.14, 9.84, 29.4], [0.3, 8.32, 29.54], [0.01, 7.65, 7.17], [1.93, 4.58, 7.17], [3.85, 1.35, 8.38], [5.77, 0.02, 8.38], [5.77, 4.08, 10.28], [3.85, 2.72, 10.28], [3.84, 1.36, 12.2], [5.76, 0.0, 12.2], [5.76, 4.07, 14.11], [3.84, 2.72, 14.11], [3.84, 1.36, 16.03], [5.76, 0.0, 16.03], [5.76, 4.07, 17.95], [3.84, 2.72, 17.95], [3.84, 1.36, 19.87], [5.76, 0.0, 19.87], [5.76, 4.07, 21.79], [3.84, 2.72, 21.79], [3.84, 1.36, 23.71], [5.76, 0.0, 23.71], [5.78, 4.14, 25.66], [3.88, 2.77, 25.61], [3.83, 1.38, 27.48], [5.75, -0.01, 27.44], [5.52, 3.89, 29.43], [3.62, 2.47, 29.56], [3.85, 2.22, 7.17], [5.77, 10.01, 7.17], [3.85, 6.79, 8.38], [5.77, 5.45, 8.38], [5.77, 9.51, 10.28], [3.85, 8.15, 10.28], [3.84, 6.79, 12.2], [5.76, 5.44, 12.2], [5.76, 9.5, 14.11], [3.84, 8.15, 14.11], [3.84, 6.79, 16.03], [5.76, 5.43, 16.03], [5.76, 9.5, 17.95], [3.84, 8.15, 17.95], [3.84, 6.79, 19.87], [5.76, 5.43, 19.87], [5.76, 9.5, 21.79], [3.84, 8.15, 21.79], [3.84, 6.79, 23.71], [5.76, 5.43, 23.71], [5.72, 9.43, 25.6], [3.8, 8.07, 25.69], [3.84, 6.76, 27.7], [5.77, 5.44, 27.66], [6.04, 9.61, 29.4], [4.0, 8.39, 29.44], [3.85, 7.65, 7.17], [5.77, 4.58, 7.17], [6.62, 3.4, 52.58], [1.23, 4.49, 53.35], [2.38, 3.69, 51.07], [2.36, 0.99, 50.96], [6.26, 3.66, 48.82], [1.13, 4.58, 48.84], [2.41, 3.67, 46.67], [2.39, 0.97, 46.67], [6.25, 3.67, 44.51], [1.11, 4.59, 44.51], [2.41, 3.67, 42.35], [2.39, 0.97, 42.36], [6.25, 3.67, 40.2], [1.11, 4.59, 40.2], [2.41, 3.67, 38.04], [2.39, 0.97, 38.04], [6.3, 3.61, 35.95], [1.11, 4.62, 35.92], [2.39, 3.63, 33.82], [2.38, 0.99, 33.59], [6.26, 4.39, 31.66], [1.19, 4.83, 31.78], [1.5, 7.02, 52.58], [3.79, 8.11, 53.35], [4.94, 7.31, 51.07], [4.92, 4.61, 50.96], [1.14, 7.29, 48.82], [3.69, 8.2, 48.84], [4.97, 7.29, 46.67], [4.95, 4.59, 46.67], [1.13, 7.29, 44.51], [3.67, 8.21, 44.51], [4.97, 7.29, 42.35], [4.95, 4.59, 42.36], [1.13, 7.29, 40.2], [3.67, 8.21, 40.2], [4.97, 7.29, 38.04], [4.95, 4.59, 38.04], [1.14, 7.31, 35.92], [3.65, 8.24, 35.93], [4.98, 7.22, 33.86], [4.92, 4.54, 33.89], [1.09, 7.48, 31.7], [3.6, 8.37, 31.97], [4.06, 10.64, 52.58], [6.35, 0.87, 53.35], [7.5, 0.07, 51.07], [7.48, 8.23, 50.96], [3.7, 0.04, 48.82], [6.25, 0.96, 48.84], [7.53, 0.05, 46.67], [7.51, 8.21, 46.67], [3.69, 0.05, 44.51], [6.23, 0.97, 44.51], [7.53, 0.05, 42.35], [7.51, 8.21, 42.36], [3.69, 0.05, 40.2], [6.23, 0.97, 40.2], [7.53, 0.05, 38.04], [7.51, 8.21, 38.04], [3.67, 0.08, 35.81], [6.25, 0.94, 35.81], [7.54, 0.03, 33.59], [7.44, 8.23, 33.85], [3.35, 0.48, 31.1], [6.28, 0.65, 31.22]], "largest_force_eV_per_A": 0.023}, "notes_on_the_results": {"warnings": ["Alone, the slab of Si has states deep in its gap, as a face that isn't fully reconstructed does. Its bare levels, the dipole and the work may therefore be far from a real surface's, and so may the line-up where the crystals hardly bond."]}, "run_times": ["structure search with the learned potential PET-MAD and D3 (170 atoms): 281 s on 16 vCPUs (AMD EPYC).", "r²SCAN+rVV10 potentials and edges of a bulk crystal in our DFT code, 2 runs (2 atoms): 5 to 8 s each on 16 vCPUs (AMD EPYC, Intel Xeon).", "HSE06 band edges of a bulk crystal in our DFT code, 2 runs (2 atoms): 6 to 15 s each on 16 vCPUs (AMD EPYC, Intel Xeon).", "r²SCAN+rVV10 relaxation of a slab in our DFT code, 3 runs (66 to 170 atoms): 42 to 210 s each on 16 vCPUs (AMD EPYC).", "r²SCAN+rVV10 single point of a slab in our DFT code, 3 runs (66 to 170 atoms): 33 to 179 s each on 16 vCPUs (AMD EPYC, Intel Xeon)."]}